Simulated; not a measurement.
{"reaction": "SiF4 + SiH4 → SiH3SiF3 + HF", "what": "Silylation in the gas: the SiH3 of SiH4 takes the place of F on Si, and that leaves with its H.", "about": "One reaction of two uncharged molecules in the gas. The first is a precursor for atomic layer or chemical vapour deposition, a fragment of one or the product of its earlier exchanges, and the other a co-reactant, etchant, by-product or radical that it may meet. Such reactions run where doses overlap, and are only analogues of those on a surface. The reaction was listed by rule, so the same pair may react faster in another way, and its molecules may never have been made. Each is taken as a monomer, though some, such as BH3 and many of Al's, dimerise. Formulas show which atoms are joined, and no multiple bonds.", "method": {"program": "PySCF 2.15.1, in Gaussian basis sets with density fitting. Elements beyond Kr have scalar-relativistic core potentials, and lighter ones no relativity.", "search": "The learned potential OrbMol-v2 searched each molecule's shapes, conformers and spins. It sought the path from random guesses with the bonds half made, and by drawing the free molecules together, and followed each saddle down on both sides. Isomers of one complex are taken to interconvert freely.", "structures": "The lowest few forms of each molecule and the lowest path's saddles were relaxed in ωB97X-D3(BJ), in def2-TZVP with def2-SVP on C and H. So were that path's intermediates, and the reactants' complex and the deepest one where the potential binds them by over 34 kJ/mol, in one whole spin. That functional also gave the harmonic vibrations (by finite differences), the dipoles, the Mayer bond orders and the Hirshfeld charges, whose free atoms are spherical, spin-restricted Hartree–Fock ones.", "energies": "Single points on those structures in def2-TZVPD, with no counterpoise correction. ωB97M-V is the main method, and each molecule has the spin that is lowest in it. Open shells are unrestricted, and so is a singlet saddle, pair's complex or molecule with a partly filled d shell, where ωB97X-D3(BJ) finds that lower. Those states were tested for stability only in that functional, from which the others start. The d⁰ molecules of Cr, Ru and Os were tested too, unless a doubt says otherwise, but are taken as open shells only where all four functionals prefer that by 8 kJ/mol or more, since exact exchange favours it. Other singlet molecules are restricted and untested. r²SCAN has no exact exchange, and usually puts barriers too low. Spin–orbit coupling is left out, but for the levels of free O, OH and halogen atoms, which are from separate first-order PBE0 runs in our DFT code.", "CCSD(T)": "On restricted Hartree–Fock orbitals with a frozen core, in def2-TZVPP, plus MP2's change on going to def2-QZVPP. It isn't extrapolated to a complete basis. Transition metals' outer s and p shells, and the d shells of Ga to Br and In to I, are correlated in these valence bases with no counterpoise correction, which overbinds their saddles and complexes (by up to 26 kJ/mol, or 39%, in a few tests in MP2).", "thermal_terms": "Ideal gases at 1 bar, of rigid rotors with unscaled harmonic vibrations, each in one conformer. The entropy of modes under about 100 cm⁻¹ is damped by Grimme's formula. All the methods share these terms.", "rates": "Transition-state theory from the free reactants over each saddle, with Eckart's tunnelling. That is in series with their meeting, as hard spheres 5 Å across, and with the products' parting, by detailed balance with such a meeting (or for a single product, with its falling apart at kT/h). They're forward rates, in the limit of high pressure, with any complex in a steady state. An error of 10 kJ/mol changes one eightfold at 300 °C. The shared entropies' error can be tenfold too, and isn't in the spread."}, "known_errors": ["Against measurements on small molecules, ωB97M-V missed three of our five marks. Its reaction enthalpies are off by 7 kJ/mol on average (8%) in 27 cases with no transition metal, which passed, and by 20 (24%) in 14 with one, which missed. Its 16 rates of abstraction are off threefold on average, which passed. Its 12 other rates are off twentyfold, and their changes between like cases by 106%, which missed. The worst are its only two of transition metals: Ti(NMe2)4 with NH3 is ten million times too slow, for no known reason, and Fe(CO)4 with H2, which changes spin, 20,000 times too fast. Its 20 activation energies are off by 7 kJ/mol (42%), which missed. In that order CCSD(T), which lacks that Ti case, is off by 6%, 16%, elevenfold, eightfold and 21%. Four more cases have no calculated rate. Nearly all the rates are of silanes and germanes, and none is of Mo, W, Ru, Rh or Ir, nor of an exchange between centres, a silylation, an addition to an oxo or a transfer of O.", "In 47 random cases with a rate, most of them small, a separate search from other random starts gave one over ten times higher in 1 (2%), by 300,000 times, and over ten times lower in 2.", "DFT refines only the potential's lowest saddle for a stage, unless that fails. "], "molecules": {"SiF4": {"spin": "singlet", "reacting_bonds": ["Si–F 1.57 Å, order 1.20"], "charges_e": ["Si +0.69"], "dipole_D": 0.0, "symmetry_number": 12}, "SiH4": {"spin": "singlet", "reacting_bonds": ["H–Si 1.48 Å, order 0.96"], "dipole_D": 0.0, "symmetry_number": 12}, "SiH3SiF3": {"spin": "singlet", "reacting_bonds": ["Si–Si 2.32 Å, order 0.94"], "charges_e": ["Si +0.49"], "dipole_D": 2.11, "symmetry_number": 3}, "HF": {"spin": "singlet", "reacting_bonds": ["H–F 0.93 Å, order 0.97"], "dipole_D": 1.9, "symmetry_number": 1}}, "reaction_enthalpy_at_298_K_kJ_mol": {"ωB97M-V": 157.7, "PW6B95-D3(BJ)": 151.3, "PBE0-D3(BJ)": 138.9, "r²SCAN-D4": 157.6, "CCSD(T)": 160.8, "range": "21.9 kJ/mol, 14% of their mean size", "signs": "agree"}, "of_which_zero_point_kJ_mol": -0.3, "reaction_entropy_at_298_K_J_mol_K": 24.0, "ωB97M-V_reaction_free_energy_at_1_bar_kJ_mol": {"100 °C": 149.0, "200 °C": 146.7, "300 °C": 144.1, "400 °C": 141.5}, "paths": [{"whole_spin": "singlet", "tries": 192, "path": "The lowest found. A lower one may exist.", "stages": [{"saddle_between": "the reactants' complex and the products' complex, by descents in DFT", "imaginary_mode_cm-1": "1095i", "enthalpy_over_the_free_reactants_at_298_K_kJ_mol": {"ωB97M-V": 289.7, "PW6B95-D3(BJ)": 282.4, "PBE0-D3(BJ)": 266.5, "r²SCAN-D4": 267.4, "CCSD(T)": 309.1, "range": "42.6 kJ/mol, 15% of their mean size", "signs": "agree"}, "of_which_zero_point_kJ_mol": -1.8, "entropy_at_298_K_J_mol_K": -123.9, "parting": ["Si–F 1.89 Å, order 0.59", "H–Si 1.84 Å, order 0.33"], "forming": ["Si–Si 2.55 Å, order 0.63", "H–F 1.17 Å, order 0.42"], "other_bonds_between_the_two": ["Si–H 1.75 Å, order 0.22"], "charge_on_the_first_reactants_atoms_e": -0.2, "structure_Å": "F 0.00 0.00 0.00; Si -1.47 -0.59 -0.29; F -3.35 -0.72 -0.39; F -1.38 -0.80 -1.86; F -1.43 -1.90 0.59; Si -1.98 1.69 0.72; H -2.96 0.28 0.06; H -1.24 2.54 -0.24; H -1.29 1.52 2.01; H -3.35 2.25 0.93"}]}], "rates": {"°C": [100, 200, 300, 400], "log10_rate_constant_cm3_per_molecule_and_s": {"ωB97M-V": [-53.1, -44.5, -38.8, -34.7], "PW6B95-D3(BJ)": [-52.1, -43.7, -38.1, -34.2], "PBE0-D3(BJ)": [-49.8, -41.9, -36.7, -32.9], "r²SCAN-D4": [-49.9, -42.0, -36.7, -33.0], "CCSD(T)": [-55.8, -46.6, -40.6, -36.3], "range": [6.0, 4.7, 3.9, 3.4]}, "ωB97M-V_log10_chance_per_collision": [-43.7, -35.2, -29.5, -25.5], "ωB97M-V_limited_at_300_°C_by": "a saddle", "ωB97M-V_tunnelling_factor_at_the_highest_saddle": [2.4, 1.7, 1.4, 1.3]}, "run_times": ["search over shapes, conformers and spins, with the learned potential OrbMol-v2, 4 runs (2 to 8 atoms): 12 to 18 s each on 4 vCPUs (AMD EPYC, Intel Xeon).", "ωB97X-D3(BJ) relaxations and vibrations, and single points in four functionals, in PySCF, 2 runs (5 to 8 atoms): 58 to 98 s each on 8 vCPUs (AMD EPYC).", "ωB97X-D3(BJ) relaxations and vibrations, and single points in four functionals, in PySCF, 2 runs (2 to 5 atoms): 10 to 24 s each on 4 vCPUs (AMD EPYC).", "search for a reaction's path, with the learned potential OrbMol-v2, 2 runs (10 atoms): 177 to 481 s each on 16 vCPUs (AMD EPYC).", "ωB97X-D3(BJ) saddle search and vibrations, and single points in four functionals, in PySCF (10 atoms): 922 s on 8 vCPUs (Intel Xeon).", "CCSD(T) in a triple-zeta basis, and MP2 in that and a quadruple-zeta one, in PySCF (10 atoms): 578 s on 16 vCPUs (AMD EPYC).", "CCSD(T) in a triple-zeta basis, and MP2 in that and a quadruple-zeta one, in PySCF, 2 runs (5 to 8 atoms): 86 to 253 s each on 8 vCPUs (AMD EPYC).", "CCSD(T) in a triple-zeta basis, and MP2 in that and a quadruple-zeta one, in PySCF, 2 runs (2 to 5 atoms): 4 to 38 s each on 4 vCPUs (AMD EPYC)."]}